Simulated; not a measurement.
{"material": "Pna2₁ ZnGeN₂(010) on Pbca HfO₂(010)", "family": "junctions of semiconductors and insulators", "design": {"substrate": "HfO2 Pbca", "film": "ZnGeN2", "fit": 1}, "method": "One abrupt interface between two stoichiometric slabs in vacuum, at 0 K, with the film strained to the substrate. Indices are on the axes of each space group's standard setting. Each crystal was relaxed beforehand in r²SCAN+rVV10 in VASP. The learned potential PET-MAD ranked its faces and endings, and with D3 chose the arrangement, and but for magnetic metals and some other magnets set the film's thinning and inner displacements and each slab's far face, which DFT holds as they are. r²SCAN+rVV10 in our DFT code (PAW, 480 eV, dipole correction) relaxed up to 6 Å on each side of the interface, and the same atoms of each slab alone, for up to three pairs of endings. The values are those of the pair with the highest work of separation less the cost of its two cuts, which is the potential's less what the bare slabs gain in DFT. Band edges are those of the unstrained bulk crystals in HSE06, plus any spin–orbit shift from r²SCAN in VASP, lined up by the atoms' potentials in each slab's middle, and followed to the interface along any field there.", "check_against_measurements": {"summary": "The valence offsets were compared with published measurements on 103 pairs, whatever face was measured, and the conduction offsets on 40, many of them derived from measured gaps. They were 0.91 and 0.93 eV off (root mean square). Half of the valence offsets were within 0.38 eV, but 19 missed by over 1 eV, and the worst by 3.9 eV. Sorted afterwards, those with a face that is said to be made neutral by a partly filled plane, or with a warning of a field, did no better than predicting no change, and those with a gap of over 6 eV were about 1.2 eV off. The work and the dipole are unchecked. About a fifth of the library was added after this comparison: most of its magnets, ordered alloys and semimetals, every crystal of over 24 atoms, and those with Pr, Nd or a noble gas.", "properties": {"valence offset": {"bar": "missed, with a mean error in a change of 0.92 eV, against a bar of 0.35 and 1.76 for predicting no change", "least_change_taken_as_resolved": "0.95 eV"}, "conduction offset": {"bar": "missed, with a mean error in a change of 0.70 eV, against a bar of 0.35 and 1.42 for predicting no change", "least_change_taken_as_resolved": "0.95 eV"}}}, "warnings": ["Nothing tests how far the two crystals would react in time, or whether this interface could be grown. Other faces, endings or oxygen contents can give very different values."], "substrate": {"formula": "HfO2", "space_group": "Pbca", "lattice_lengths_A": [5.037, 9.968, 5.214], "face": "(010)", "cells_in_the_ending": 1, "outer_planes_before_relaxing": "O₂, Hf₂ at 0.9 Å, O₂ at 1.8 Å, O₂ at 2.3 Å", "on_the_relaxed_bare_face": "each element's outermost atom lies at a depth of 0.0 Å for O and 1.0 Å for Hf", "hse06_gap_eV": 6.01, "r2scan_rvv10_gap_without_spin_orbit_coupling_eV": 4.88, "spin_orbit_coupling_included": true, "bare_ionisation_energy_eV": 8.65, "bare_electron_affinity_eV": 2.64}, "film": {"formula": "ZnGeN2", "space_group": "Pna2_1", "lattice_lengths_A": [5.439, 6.42, 5.182], "face": "(010)", "cells_in_the_ending": 1, "outer_planes_before_relaxing": "ZnGeN₂, ZnGeN₂ at 1.7 Å", "on_the_relaxed_bare_face": "each element's outermost atom lies at a depth of 0.0 Å for N, 0.3 Å for Zn and 0.4 Å for Ge", "note": "The lattice lengths are the unstrained crystal's, and the bare levels the strained film's.", "hse06_gap_eV": 3.26, "r2scan_rvv10_gap_without_spin_orbit_coupling_eV": 2.27, "spin_orbit_coupling_included": true, "bare_ionisation_energy_eV": 6.88, "bare_electron_affinity_eV": 3.62}, "fit": "1 cell of ZnGeN₂(010) on 1 of HfO₂(010), with [001] along [100], in 26.3 Å² and 96 atoms; the film is strained by −2.8% and −4.1% in the plane and +2.9% along its normal", "values": {"valence_offset_eV": 1.45, "conduction_offset_eV": -1.3, "work_of_separation_J_per_m2": 3.8, "shortest_distance_across_A": 1.79, "interface_dipole_eV": -0.32, "alignment": "straddling (type I), with the lower conduction edge in ZnGeN₂ and the higher valence edge in ZnGeN₂"}, "standard_errors": {"valence_offset_eV": 0.02, "conduction_offset_eV": 0.02, "interface_dipole_eV": 0.04}, "definitions": {"valence_offset_eV": "The film's valence edge less the substrate's.", "conduction_offset_eV": "The film's conduction edge less the substrate's.", "work_of_separation_J_per_m2": "The energy to part the interface into two relaxed slabs, with the film still strained.", "shortest_distance_across_A": "The shortest distance between an atom of the substrate and one of the film.", "interface_dipole_eV": "How far joining raises the film's levels against the substrate's, from where a common vacuum level puts them.", "standard_errors": "Rough allowances for tied endings, a field in a slab, charge in r²SCAN's bands or a semimetal's gap on the k-mesh. They aren't statistical, and leave out the method's own error."}, "search": ["the learned potential PET-MAD, with D3's dispersion, relaxed 32 placings of 2 pairs of endings, and has a work of separation of 3.71 J/m² for this one", "HfO₂ ends, before relaxing and in one cell of its face, in O₂, Hf₂ at 0.9 Å, O₂ at 1.8 Å, O₂ at 2.3 Å", "ZnGeN₂ ends, before relaxing and in one cell of its face, in ZnGeN₂, ZnGeN₂ at 1.7 Å"], "other_endings": ["in the same DFT with ZnGeN₂ ending in another arrangement of the same planes, which ranks 0.06 J/m² behind: valence offset +1.41 eV, conduction offset −1.33 eV, dipole −0.39 eV and work of separation 3.80 J/m², with a bare ionisation energy of 6.84 eV for ZnGeN₂ and Ge–O nearest across (its joined cell's furthest atom, of O, moved 0.24 Å)", "another pair of endings ties with the first, in this ranking or in the potential's alone, so its values could have come first"], "bonding": "shortest distance across 1.79 Å (Ge–O, the film's atom first); contacts within 1.17 times their covalent radii and 0.7 Å of both atoms' shortest: Ge–O 3.8 per nm² at 1.79 Å, Zn–O 3.8 per nm² at 1.91 Å, N–Hf 7.6 per nm² at 2.12–2.29 Å", "structure": {"cell_A": [[5.037, 0.0, 0.0], [0.0, 5.214, 0.0], [0.0, 0.0, 51.84]], "symbols": "O O Hf Hf O O O O Hf Hf O O O O Hf Hf O O O O Hf Hf O O O O Hf Hf O O O O Hf Hf O O O O Hf Hf O O O O Hf Hf O O N Ge Zn N N Zn Ge N N Ge Zn N N Zn Ge N N Ge Zn N N Zn Ge N N Ge Zn N N Zn Ge N N Ge Zn N N Zn Ge N N Ge Zn N N Zn Ge N", "substrate_atoms": 48, "positions_from_the_learned_potential_A": [[4.57, 4.41, 6.57], [2.06, 3.42, 6.57], [3.69, 2.94, 7.57], [1.17, 4.88, 7.57], [2.49, 1.2, 8.38], [5.0, 1.41, 8.38], [2.56, 3.92, 8.99], [0.04, 3.9, 9.0], [1.27, 2.38, 9.83], [3.79, 0.23, 9.83], [0.63, 0.66, 10.77], [3.15, 1.95, 10.77], [3.17, 4.57, 11.59], [0.65, 3.25, 11.59], [3.81, 2.79, 12.53], [1.29, 5.03, 12.53], [5.02, 1.24, 13.44], [2.51, 1.36, 13.44], [0.01, 3.97, 13.91], [2.53, 3.85, 13.91], [1.23, 2.42, 14.83], [3.75, 0.18, 14.83], [1.86, 0.64, 15.76], [4.37, 1.96, 15.76], [4.37, 4.57, 16.58], [1.86, 3.25, 16.58], [3.75, 2.79, 17.51], [1.23, 5.03, 17.51], [2.53, 1.24, 18.43], [0.01, 1.36, 18.43], [2.51, 3.97, 18.9], [5.02, 3.85, 18.9], [1.29, 2.42, 19.81], [3.81, 0.18, 19.81], [0.66, 0.64, 20.74], [3.16, 1.95, 20.77], [3.18, 4.56, 21.56], [0.64, 3.26, 21.58], [3.8, 2.79, 22.51], [1.29, 5.02, 22.49], [0.01, 1.24, 23.36], [2.52, 1.33, 23.43], [0.01, 4.01, 23.94], [2.52, 3.83, 23.9], [1.19, 2.41, 24.8], [3.74, 0.23, 24.78], [1.78, 0.55, 25.66], [4.32, 2.01, 25.55], [1.63, 0.35, 45.27], [1.03, 1.93, 44.81], [3.5, 0.47, 44.95], [4.32, 2.26, 44.96], [1.82, 2.92, 43.51], [1.12, 4.77, 43.46], [3.66, 3.0, 43.42], [4.17, 4.74, 43.3], [4.17, 2.14, 41.86], [3.64, 0.38, 41.75], [1.13, 2.18, 41.72], [1.8, 0.3, 41.66], [4.33, 4.89, 40.21], [3.65, 3.0, 40.11], [1.12, 4.81, 40.11], [1.66, 3.06, 40.0], [1.66, 0.45, 38.56], [1.12, 2.2, 38.45], [3.65, 0.4, 38.45], [4.33, 2.28, 38.36], [1.81, 2.91, 36.9], [1.13, 4.79, 36.81], [3.64, 2.99, 36.81], [4.18, 4.74, 36.7], [4.18, 2.13, 35.26], [3.64, 0.38, 35.15], [1.13, 2.19, 35.15], [1.81, 0.3, 35.05], [4.33, 4.89, 33.6], [3.65, 3.0, 33.5], [1.12, 4.81, 33.5], [1.66, 3.06, 33.39], [1.66, 0.45, 31.95], [1.12, 2.2, 31.85], [3.65, 0.39, 31.84], [4.33, 2.28, 31.77], [1.81, 2.92, 30.31], [1.12, 4.8, 30.22], [3.64, 2.98, 30.22], [4.17, 4.73, 30.08], [4.19, 2.12, 28.7], [3.64, 0.38, 28.54], [1.13, 2.23, 28.51], [1.8, 0.34, 28.52], [4.31, 4.87, 26.95], [3.59, 2.99, 27.01], [1.12, 4.8, 27.01], [1.64, 3.1, 26.77]], "relaxed_positions_A": [[4.57, 4.41, 6.57], [2.06, 3.42, 6.57], [3.69, 2.94, 7.57], [1.17, 4.88, 7.57], [2.49, 1.2, 8.38], [5.0, 1.41, 8.38], [2.56, 3.92, 8.99], [0.04, 3.9, 9.0], [1.27, 2.38, 9.83], [3.79, 0.23, 9.83], [0.63, 0.66, 10.77], [3.15, 1.95, 10.77], [3.17, 4.57, 11.59], [0.65, 3.25, 11.59], [3.81, 2.79, 12.53], [1.29, 5.03, 12.53], [5.02, 1.24, 13.44], [2.51, 1.36, 13.44], [0.01, 3.97, 13.91], [2.53, 3.85, 13.91], [1.23, 2.42, 14.83], [3.75, 0.18, 14.83], [1.86, 0.64, 15.76], [4.37, 1.96, 15.76], [4.37, 4.57, 16.58], [1.86, 3.25, 16.58], [3.75, 2.79, 17.51], [1.23, 5.03, 17.51], [2.53, 1.24, 18.43], [0.01, 1.36, 18.43], [2.51, 3.97, 18.9], [5.02, 3.85, 18.9], [1.29, 2.42, 19.81], [3.81, 0.18, 19.81], [0.68, 0.63, 20.72], [3.18, 1.96, 20.76], [3.19, 4.56, 21.56], [0.66, 3.25, 21.57], [3.8, 2.78, 22.51], [1.3, 5.02, 22.48], [0.0, 1.24, 23.34], [2.52, 1.33, 23.41], [0.02, 4.01, 23.93], [2.53, 3.83, 23.89], [1.2, 2.41, 24.79], [3.75, 0.23, 24.78], [1.78, 0.55, 25.64], [4.31, 2.02, 25.52], [1.63, 0.35, 45.28], [1.02, 1.93, 44.82], [3.5, 0.47, 44.96], [4.32, 2.26, 44.96], [1.82, 2.92, 43.52], [1.12, 4.77, 43.46], [3.65, 2.99, 43.42], [4.17, 4.74, 43.3], [4.17, 2.13, 41.86], [3.63, 0.38, 41.75], [1.13, 2.18, 41.73], [1.8, 0.29, 41.67], [4.33, 4.88, 40.21], [3.65, 3.0, 40.12], [1.12, 4.8, 40.11], [1.66, 3.05, 40.01], [1.66, 0.45, 38.57], [1.12, 2.2, 38.46], [3.65, 0.39, 38.46], [4.33, 2.27, 38.36], [1.81, 2.91, 36.91], [1.13, 4.79, 36.81], [3.64, 2.98, 36.81], [4.18, 4.74, 36.7], [4.17, 2.13, 35.26], [3.64, 0.38, 35.16], [1.13, 2.18, 35.15], [1.81, 0.3, 35.06], [4.33, 4.88, 33.61], [3.65, 3.0, 33.51], [1.12, 4.8, 33.51], [1.66, 3.05, 33.4], [1.66, 0.45, 31.96], [1.12, 2.2, 31.85], [3.65, 0.38, 31.84], [4.33, 2.28, 31.76], [1.8, 2.91, 30.3], [1.13, 4.8, 30.23], [3.63, 2.98, 30.22], [4.17, 4.73, 30.07], [4.18, 2.11, 28.69], [3.63, 0.38, 28.53], [1.13, 2.23, 28.5], [1.79, 0.34, 28.5], [4.3, 4.87, 26.93], [3.59, 2.99, 27.0], [1.11, 4.8, 27.0], [1.63, 3.1, 26.75]], "largest_force_eV_per_A": 0.01}, "run_times": ["structure search with the learned potential PET-MAD and D3 (96 atoms): 322 s on 16 vCPUs (AMD EPYC).", "r²SCAN+rVV10 potentials and edges of a bulk crystal in our DFT code, 2 runs (16 to 24 atoms): 10 to 12 s each on 16 vCPUs (AMD EPYC, Intel Xeon).", "HSE06 band edges of a bulk crystal in our DFT code (24 atoms): 25 s on 60 vCPUs (AMD EPYC).", "HSE06 band edges of a bulk crystal in our DFT code (16 atoms): 16 s on 16 vCPUs (AMD EPYC).", "r²SCAN+rVV10 relaxation of a slab in our DFT code, 5 runs (48 to 96 atoms): 37 to 496 s each on 16 vCPUs (AMD EPYC, Intel Xeon).", "r²SCAN+rVV10 single point of a slab in our DFT code, 5 runs (48 to 96 atoms): 17 to 95 s each on 16 vCPUs (AMD EPYC, Intel Xeon)."]}